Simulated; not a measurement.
{"formula": "FrAuSe2", "space_group": "P4/mbm", "property": "band gap", "method": {"name": "HSE06, without phonons or spin–orbit coupling, but for the values that name the coupling", "program": "dft", "known_error": "In our tests on 150 semiconductors to which it gave 1 to 4 eV, HSE06 missed the measured gap by 0.3 eV on average, and was up to about 1 eV too narrow in ionic ones."}, "notes": ["HSE06's band edges were sought on its k-mesh, at points where the ground state's bands lie at or near their edges, and where its own levels pointed to a narrower gap. So a place that symmetry doesn't fix is usually taken from those bands, and is only rough.", "The change that spin–orbit coupling makes to the gap is from HSE06 made self-consistent with it.", "Coordinates of k are in the reciprocal axes of the conventional cell.", "The remaining notes are on the crystal's structure and ground state.", "Nearly all the compounds of Fr from which the hull is built are copies of like elements' compounds, so a missing competing phase is likelier than usual."], "values": {"band_gap_eV": 1.59, "gap_type": "indirect", "valence_top_at": "M", "conduction_bottom_at": "near k = (0.5, 0.49, 0.24)", "least_direct_gap_eV": 2.0, "least_direct_gap_at": "near k = (0.5, 0.5, 0.2)", "band_gap_with_spin_orbit_eV": 1.57, "least_direct_gap_with_spin_orbit_eV": 1.96}, "structure": {"cell": {"a": 8.35, "c": 3.773}, "sites": [["Fr", "2a", 0, 0, 0], ["Au", "2d", 0, 0.5, 0], ["Se", "4h", 0.1381, 0.6381, 0.5]], "relaxed_in": "r²SCAN+rVV10", "starting_structure": "a guess, made by putting other elements into another crystal's structure, with its cell estimated from like compounds, by learned potentials and a fit to DFT's volumes"}, "ground_state": {"method": "r²SCAN+rVV10", "program": "dft", "energy_above_hull_meV_per_atom": 0, "band_gap_eV": 0.94, "band_gap_with_spin_orbit_eV": 0.92, "magnetic_order": "none"}, "run_times": {"this_property": ["HSE06 single point with band energies (8 atoms, 64 k-points, bands at 2 k-points): 25 s on 32 vCPUs (Intel Xeon).", "HSE06 single point with band energies (8 atoms, 12 k-points, bands at 2 k-points): 18 s on 16 vCPUs (Intel Xeon).", "HSE06+SOC single point with band energies (8 atoms, 12 k-points, bands at 2 k-points): 5.3 min on 32 vCPUs (Intel Xeon).", "Together these used 3.1 vCPU-hours."]}}